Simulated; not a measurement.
{"series": "Ordered monolayers: R = dodecyl; bare TiN(100); 3.20 molecules per nm²", "what_changes": "the head", "about": "These values are gathered from the members' own records, and the series may have further members that aren't given here. A pair of members is compared in the methods that have both. The methods disagree on it if two put it in opposite orders, each by more than any stated margin, and it's otherwise too close to tell if one is within that margin. Signs are counted likewise. A percentage is null where the mean size is within the margin. Agreement between methods doesn't show that they're right.", "quantities": [{"quantity": "the energy of the equation, per molecule, in eV", "methods_and_checks": ["Plane-wave PAW DFT in VASP 6.6.1, at 0 K with no vibrations. rev-vdW-DF2 relaxed the structures, and r²SCAN+rVV10, optB88-vdW and BEEF-vdW are single points on those. These calculations missed our marks against measured monolayers, as their changes of work function are off by 69 to 87%, mostly too negative, and their energies are unchecked. A second, harder search of 55 random layers found a packing over 0.1 eV lower for 3 of them, by up to 0.3 eV (16%). It moved their changes of work function, which depend strongly on the packing, by about 0.14 eV (12%) on average, and by up to 1.6 eV."], "members": [{"member": "R–COOH → RCOO* + ½ H₂", "rev-vdW-DF2": -3.13, "r²SCAN+rVV10": -3.39, "optB88-vdW": -3.69, "BEEF-vdW": -2.82}, {"member": "R–C≡CH → RCC* + ½ H₂", "rev-vdW-DF2": -1.3, "r²SCAN+rVV10": -1.51, "optB88-vdW": -1.79, "BEEF-vdW": -0.9}, {"member": "R–NH₂ → RNH₂*", "rev-vdW-DF2": -1.82, "r²SCAN+rVV10": -1.97, "optB88-vdW": -2.27, "BEEF-vdW": -1.31}, {"member": "R–OH → RO* + ½ H₂", "rev-vdW-DF2": -2.23, "r²SCAN+rVV10": -2.46, "optB88-vdW": -2.76, "BEEF-vdW": -1.87}, {"member": "R–PO(OH)₂ → RPO₃* + H₂", "rev-vdW-DF2": -3.9, "r²SCAN+rVV10": -4.3, "optB88-vdW": -4.55, "BEEF-vdW": -3.55}, {"member": "R–PO(OH)₂ → RPO₃H* + ½ H₂", "rev-vdW-DF2": -3.91, "r²SCAN+rVV10": -4.26, "optB88-vdW": -4.5, "BEEF-vdW": -3.37}, {"member": "R–SH → RS* + ½ H₂", "rev-vdW-DF2": -2.09, "r²SCAN+rVV10": -2.27, "optB88-vdW": -2.56, "BEEF-vdW": -1.61}, {"member": "R–SO₃H → RSO₃* + ½ H₂", "rev-vdW-DF2": -3.6, "r²SCAN+rVV10": -3.91, "optB88-vdW": -4.2, "BEEF-vdW": -3.28}], "agreement": {"margin": 0.1, "all methods": {"on_each_member's_sign": {"agree": 8, "disagree": 0}, "on_each_pair's_order": {"agree": 26, "disagree": 0, "too_close_to_tell": 2}}, "r²SCAN+rVV10 against rev-vdW-DF2": {"on_each_member's_sign": {"agree": 8, "disagree": 0}, "on_each_pair's_order": {"agree": 27, "disagree": 0, "too_close_to_tell": 1}, "mean_difference": -0.261, "mean_absolute_difference_as_percent_of_the_mean_size": 9.5, "mean_absolute_difference_in_changes_between_members_as_percent_of_their_mean_size": 8.6}, "optB88-vdW against rev-vdW-DF2": {"on_each_member's_sign": {"agree": 8, "disagree": 0}, "on_each_pair's_order": {"agree": 27, "disagree": 0, "too_close_to_tell": 1}, "mean_difference": -0.542, "mean_absolute_difference_as_percent_of_the_mean_size": 19.7, "mean_absolute_difference_in_changes_between_members_as_percent_of_their_mean_size": 7.0}, "BEEF-vdW against rev-vdW-DF2": {"on_each_member's_sign": {"agree": 8, "disagree": 0}, "on_each_pair's_order": {"agree": 26, "disagree": 0, "too_close_to_tell": 2}, "mean_difference": 0.409, "mean_absolute_difference_as_percent_of_the_mean_size": 14.9, "mean_absolute_difference_in_changes_between_members_as_percent_of_their_mean_size": 8.8}}}, {"quantity": "the change of work function, in eV"}]}